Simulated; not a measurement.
{"subject": "Diffusion of O along the Σ9 (114)[1-10] symmetric tilt boundary of W (bcc)", "series": ["Solutes and the host's own atoms diffusing along the Σ9 (114)[1-10] symmetric tilt boundary of W (bcc), in which the moving element changes", "Diffusion of O along grain boundaries of W (bcc), in which the boundary changes", "Diffusion of O along the Σ9 (114)[1-10] symmetric tilt boundary of metals, in which the host changes"], "method": "Plane-wave PAW r²SCAN, at a cutoff of 540 eV, with no spin–orbit coupling, zero-point energy, tunnelling or entropy. The periodic cell has 136 sites and one defect, 9.0 Å from its images. Its size is fixed, as are the atoms at its second boundary, 13.0 Å away. The perfect crystal's cell has 128 sites, and meshes that are about as dense. A learned potential proposed the defect's forms and the hops between them, some of several atoms at once, within about 4.5 Å of the boundary. An optimiser of ours then relaxed on r²SCAN's forces the forms that might be lowest, and the forms and saddles of the lowest routes, aiming at 0.03 eV/Å, on 4 k-points and with a Gaussian smearing of 0.25 eV. Those runs had no spin. Hops in which atoms pass from site to site in a ring round the cell were left out. Each relaxed hop was traced from end to end, in steps that move no atom by more than about 1 Å, so a short one may have no points but its ends and its top. No frequencies were calculated. Each energy is a single point on 24 k-points, with a search for lower electronic states, extrapolated from a smearing of 0.15 eV. There the program solves a few k-points and interpolates to the rest, and the search's trials take a coarser mesh. The other methods are such single points on r²SCAN's deciding structures, on 24 k-points, scaled to their own volume of W: PBEsol (510 eV, lengths × 0.9952) and RPBE (510 eV, lengths × 1.0091). Lengths, charges and moments are r²SCAN's. A route is a chain of hops that carries O on without end, at least partly along the named direction, and its migration barrier is its highest point over that defect's lowest form. Each activation energy counts from the lowest state in its own cell, so where the boundary binds the mover it can have a higher one than the crystal and still carry more. An activation energy adds the cost of forming that defect from the lowest state of O in the same cell, with the host's atoms taken from or given to the perfect crystal. O was made to travel only as an interstitial.", "known_errors": "In random cases without a gap, a second search, twice as hard and on another potential, changed the easiest direction's value by 0.03 eV on average (2% of the mean value), and by over 0.1 eV in 4 of 32, and the other direction's by 0.02 eV on average (1% of the mean value), and by over 0.1 eV in 3 of 32. In tests, mostly of metals' grain boundaries, a new search in a cell of about twice the area changed the easiest direction's value by 0.15 eV on average (8% of the mean value), and by over 0.1 eV in 7 of 12, and the other direction's by 0.13 eV on average (6% of the mean value), and by over 0.1 eV in 3 of 11. One ordered boundary or interface at 0 K isn't a real one, which is more disordered and has many routes.", "lab_check": "This sort missed its lab check, of activation energies in metals. Differences between guests in one metal were off by 0.41 eV, or 148% of their measured size. Differences between metals' self-diffusion were off by 0.50 eV, or 54% of their measured size. Most guests' measurements are of the triple product, which includes segregation, and were compared with the route's top over the guest in the perfect crystal. The median of three of our higher-energy boundaries stood for a polycrystal. Each was taken in its easiest direction, though a real polycrystal needs the harder ones too.", "clean_boundary": {"method": "r²SCAN", "crystal": "bcc", "sigma": 9, "disorientation_deg": 38.94, "energy_J_m2": 2.654, "excess_volume_A": 0.35, "work_of_separation_J_m2": 5.47, "roomiest_hole_radius_A": 2.22, "roomiest_hole_radius_in_the_bulk_A": 1.77, "repeat_in_coincidence_cells": 1, "found_by": "A search of 4,197 trials on interatomic potentials, ranked by the learned PET-MAD, varied the grains' slide, the boundary's number of atoms and its repeat, at the crystal's composition. r²SCAN relaxed the lowest candidates, and this is the lowest of those that ended soundly, or the simplest that ties with it."}, "in_the_perfect_crystal": [{"defect": "O on a site", "searched": {"PET-MAD": {"starts": 5, "forms": 1}, "r²SCAN": {"forms": 1}}, "forms": [{"form": "A", "O": {"neighbours_A": {"W": [2.05, 2.21, 2.21, 2.21, 2.21]}, "next_atom_beyond_those_A": 3.44, "Voronoi_volume_A3": 13.7, "from_the_nearest_W_site_A": 1.29, "Bader_charge_e": -1.23}, "over_the_lowest_form_eV": {"r²SCAN": 0.0}}], "lowest_form_over_the_lowest_state_of_O_here_eV": {"r²SCAN": 0.28, "PBEsol": 0.25, "RPBE": 0.18}}, {"defect": "O as an interstitial", "searched": {"PET-MAD": {"starts": 22, "forms": 2, "paths": 61}, "r²SCAN": {"forms": 1, "paths": 6, "further_tops_looked_at": 6}}, "forms": [{"form": "A", "O": {"neighbours_A": {"W": [1.95, 1.95, 1.95, 1.96]}, "next_atom_beyond_those_A": 2.91, "Voronoi_volume_A3": 10.2, "Bader_charge_e": -1.31}, "over_the_lowest_form_eV": {"r²SCAN": 0.0}}], "lowest_form_over_the_lowest_state_of_O_here_eV": {"r²SCAN": 0.0, "PBEsol": 0.0, "RPBE": 0.0}, "main_hops": [{"hop": 1, "between_forms": ["A", "A"], "atoms_that_move_A": [["O", 1.12]], "O_at_the_top": {"neighbours_A": {"W": [1.92, 1.92, 2.01, 2.27, 2.28]}, "next_atom_beyond_those_A": 2.69, "Voronoi_volume_A3": 10.0, "Bader_charge_e": -1.32}, "top_over_its_two_ends_eV": {"r²SCAN": [0.17, 0.17]}, "top_over_the_lowest_form_eV": {"r²SCAN": 0.17}}], "lowest_route_in_any_direction": {"hops_in_a_repeat": 3, "repeat_A": 2.74, "highest_hop": 1, "migration_barrier_eV": {"r²SCAN": 0.17, "PBEsol": 0.2, "RPBE": 0.21}}}], "at_the_boundary": [{"defect": "O on a site", "searched": {"PET-MAD": {"starts": 28, "forms": 13}, "r²SCAN": {"forms": 1}}, "forms": [{"form": "A", "O": {"height_A": 0.07, "neighbours_A": {"W": [2.03, 2.2, 2.24, 2.27, 2.28]}, "next_atom_beyond_those_A": 3.49, "Voronoi_volume_A3": 13.6, "from_the_nearest_W_site_A": 1.37, "Bader_charge_e": -1.27}, "over_the_lowest_form_eV": {"r²SCAN": 0.0}}], "lowest_form_over_the_lowest_state_of_O_here_eV": {"r²SCAN": 1.23, "PBEsol": 1.16, "RPBE": 1.1}}, {"defect": "O as an interstitial", "searched": {"PET-MAD": {"starts": 99, "forms": 43, "paths": 1436}, "r²SCAN": {"forms": 12, "paths": 7, "further_tops_looked_at": 22}}, "forms": [{"form": "A", "O": {"height_A": 1.0, "neighbours_A": {"W": [2.07, 2.09, 2.1, 2.17, 2.2]}, "next_atom_beyond_those_A": 3.14, "Voronoi_volume_A3": 12.2, "Bader_charge_e": -1.28}, "over_the_lowest_form_eV": {"r²SCAN": 0.0}}, {"form": "B", "O": {"height_A": 1.14, "neighbours_A": {"W": [2.07, 2.09, 2.11, 2.17, 2.19]}, "next_atom_beyond_those_A": 3.13, "Voronoi_volume_A3": 12.2, "Bader_charge_e": -1.28}, "host_atoms_well_off_their_sites": 1, "over_the_lowest_form_eV": {"r²SCAN": 0.01}}, {"form": "C", "O": {"height_A": 0.99, "neighbours_A": {"W": [2.07, 2.09, 2.1, 2.18, 2.21]}, "next_atom_beyond_those_A": 3.16, "Voronoi_volume_A3": 12.2, "Bader_charge_e": -1.28}, "over_the_lowest_form_eV": {"r²SCAN": 0.06}}, {"form": "D", "O": {"height_A": 0.1, "neighbours_A": {"W": [2.08, 2.13, 2.2, 2.26, 2.56, 2.61]}, "next_atom_beyond_those_A": 3.27, "Voronoi_volume_A3": 12.6, "Bader_charge_e": -1.26}, "over_the_lowest_form_eV": {"r²SCAN": 0.26}}, {"form": "E", "O": {"height_A": 0.79, "neighbours_A": {"W": [1.97, 1.98, 2.01, 2.15]}, "next_atom_beyond_those_A": 2.94, "Voronoi_volume_A3": 12.4, "Bader_charge_e": -1.25}, "over_the_lowest_form_eV": {"r²SCAN": 0.71}}, {"form": "F", "O": {"height_A": 1.79, "neighbours_A": {"W": [1.96, 1.98, 2.07, 2.12, 2.14]}, "next_atom_beyond_those_A": 3.26, "Voronoi_volume_A3": 10.8, "Bader_charge_e": -1.33}, "over_the_lowest_form_eV": {"r²SCAN": 1.4}}], "lowest_form_over_the_lowest_state_of_O_here_eV": {"r²SCAN": 0.0, "PBEsol": 0.0, "RPBE": 0.0}, "main_hops": [{"hop": 1, "between_forms": ["D", "A"], "atoms_that_move_A": [["O", 1.65]], "O_at_the_top": {"height_A": 0.09, "neighbours_A": {"W": [2.14, 2.26, 2.27, 2.43, 2.48, 2.54, 2.71]}, "next_atom_beyond_those_A": 3.34, "Voronoi_volume_A3": 13.0, "Bader_charge_e": -1.22}, "top_over_its_two_ends_eV": {"r²SCAN": [0.43, 0.7]}, "top_over_the_lowest_form_eV": {"r²SCAN": 0.7}}, {"hop": 2, "between_forms": ["D", "A"], "atoms_that_move_A": [["O", 2.3]], "O_at_the_top": {"height_A": 0.68, "neighbours_A": {"W": [1.94, 1.99, 2.18, 2.41]}, "next_atom_beyond_those_A": 2.84, "Voronoi_volume_A3": 12.9, "Bader_charge_e": -1.22}, "top_over_its_two_ends_eV": {"r²SCAN": [0.68, 0.94]}, "top_over_the_lowest_form_eV": {"r²SCAN": 0.94}}, {"hop": 3, "between_forms": ["A", "A"], "atoms_that_move_A": [["O", 1.72]], "O_at_the_top": {"height_A": 0.93, "neighbours_A": {"W": [1.95, 2.0, 2.05]}, "next_atom_beyond_those_A": 2.62, "Voronoi_volume_A3": 12.7, "Bader_charge_e": -1.23}, "top_over_its_two_ends_eV": {"r²SCAN": [0.99, 0.99]}, "top_over_the_lowest_form_eV": {"r²SCAN": 0.99}}, {"hop": 4, "between_forms": ["A", "E"], "atoms_that_move_A": [["O", 1.68]], "O_at_the_top": {"height_A": 0.63, "neighbours_A": {"W": [1.92, 1.93, 2.11]}, "next_atom_beyond_those_A": 2.64, "Voronoi_volume_A3": 13.1, "Bader_charge_e": -1.21}, "top_over_its_two_ends_eV": {"r²SCAN": [1.02, 0.31]}, "top_over_the_lowest_form_eV": {"r²SCAN": 1.02}}, {"hop": 5, "between_forms": ["F", "E"], "atoms_that_move_A": [["O", 1.42]], "O_at_the_top": {"height_A": 1.53, "neighbours_A": {"W": [1.96, 1.99, 2.1, 2.18]}, "next_atom_beyond_those_A": 2.51, "Voronoi_volume_A3": 11.5, "Bader_charge_e": -1.3}, "top_over_its_two_ends_eV": {"r²SCAN": [0.27, 0.96]}, "top_over_the_lowest_form_eV": {"r²SCAN": 1.67}}, {"hop": 6, "between_forms": ["F", "A"], "atoms_that_move_A": [["O", 2.27]], "O_at_the_top": {"height_A": 1.24, "neighbours_A": {"W": [1.91, 1.91]}, "next_atom_beyond_those_A": 2.23, "Voronoi_volume_A3": 11.3, "Bader_charge_e": -1.3}, "top_over_its_two_ends_eV": {"r²SCAN": [1.71, 3.11]}, "top_over_the_lowest_form_eV": {"r²SCAN": 3.11}}], "lowest_route_along_[1-10]": {"hops_in_a_repeat": 3, "repeat_A": {"[1-10]": 4.48, "[22-1]": 0.0}, "highest_hop": 3, "migration_barrier_eV": {"r²SCAN": 0.99, "PBEsol": 0.99, "RPBE": 0.87}}, "lowest_route_along_[22-1]": {"hops_in_a_repeat": 4, "repeat_A": {"[1-10]": 2.24, "[22-1]": 4.75}, "highest_hop": 6, "migration_barrier_eV": {"r²SCAN": 3.11, "PBEsol": 3.1, "RPBE": 2.88}}}], "result": {"in the perfect crystal": {"carried_in_r²SCAN_by": "O as an interstitial", "activation_energy_eV": {"r²SCAN": 0.17, "PBEsol": 0.2, "RPBE": 0.21}}, "along [1-10]": {"carried_in_r²SCAN_by": "O as an interstitial", "activation_energy_eV": {"r²SCAN": 0.99, "PBEsol": 0.99, "RPBE": 0.87}}, "along [22-1]": {"carried_in_r²SCAN_by": "O as an interstitial", "activation_energy_eV": {"r²SCAN": 3.11, "PBEsol": 3.1, "RPBE": 2.88}}, "segregation_energy_eV_negative_if_bound": {"r²SCAN": -3.14, "PBEsol": -2.97, "RPBE": -2.84}, "easiest_top_over_the_lowest_state_in_the_perfect_crystal_eV": {"r²SCAN": -2.14, "PBEsol": -1.98, "RPBE": -1.97}, "easiest_direction_less_the_perfect_crystal_eV": {"r²SCAN": 0.83, "PBEsol": 0.78, "RPBE": 0.67}, "agreement": "The methods agree on the sign. In r²SCAN, PBEsol and RPBE the activation energy is higher along the boundary. They span 0.16 eV, or 19% of the largest.", "with_the_segregation_energy_counted": {"about": "That difference plus the segregation energy is the change in the activation energy of the flux of O, while it's dilute and in equilibrium with the perfect crystal. A strongly bound one soon fills its sites, and then gains less.", "easiest_direction_less_the_perfect_crystal_eV": {"r²SCAN": -2.31, "PBEsol": -2.18, "RPBE": -2.17}, "agreement": "The methods agree on the sign. In r²SCAN, PBEsol and RPBE that flux has a lower activation energy along the boundary. They span 0.14 eV, or 6% of the largest."}, "log10_rates": {"about": "The common logarithm of (kT/h) exp(−E/kT), per second, with that activation energy as E. The prefactor is assumed, and entropies and correlation are left out, so it may be off by a few powers of ten.", "at_100_C": {"easiest direction": {"r²SCAN": -0.5, "PBEsol": -0.5, "RPBE": 1.1, "spread": 1.6}, "perfect crystal": {"r²SCAN": 10.6, "PBEsol": 10.2, "RPBE": 10.1, "spread": 0.5}}, "at_400_C": {"easiest direction": {"r²SCAN": 5.7, "PBEsol": 5.7, "RPBE": 6.6, "spread": 0.9}, "perfect crystal": {"r²SCAN": 11.9, "PBEsol": 11.6, "RPBE": 11.6, "spread": 0.3}}}}, "structures": {"of": "O as an interstitial, at the boundary, relaxed in r²SCAN", "cell_A": [[8.9633, 0.0, 0.0], [0.0, 9.507, 0.0], [0.0, 0.0, 26.0919]], "boundary_at_z_A": 13.05, "symbols": "W W W W W W W W W W W W W W W W W W W W W W W W W W W W W W W W W W W W W W W W W W W W W W W W W W W W W W W W W W W W W W W W W W W W W W W W W W W W W W W W W W W W W W W W W W W W W W W W W W W W W W W W W W W W W W W W W W W W W W W W W W W W W W W W W W W W W W W W O", "lowest_form_A": [[-1.12, 2.42, 0.05], [1.12, 4.51, 0.35], [1.12, 1.89, 1.45], [1.12, 1.8, 24.79], [3.36, 2.42, 0.05], [5.6, 4.51, 0.35], [5.6, 1.89, 1.45], [5.6, 1.8, 24.79], [1.12, 7.17, 0.05], [3.36, 9.26, 0.35], [3.36, 6.64, 1.45], [3.36, 6.55, 24.79], [5.6, 7.17, 0.05], [7.84, 9.26, 0.35], [7.84, 6.64, 1.45], [7.84, 6.55, 24.79], [-1.12, 4.04, 2.11], [3.36, 1.34, 2.86], [1.12, 3.48, 3.6], [1.12, 0.81, 4.36], [-1.12, 2.93, 5.08], [3.36, 0.29, 5.83], [1.12, 2.4, 6.58], [-1.12, 4.51, 7.33], [3.36, 1.88, 8.06], [1.12, 4.0, 8.8], [1.11, 1.33, 9.57], [-1.09, 3.47, 10.3], [3.33, 0.74, 11.0], [1.16, 2.94, 11.72], [3.33, 2.32, 13.11], [1.07, 0.27, 13.42], [1.11, 2.89, 14.5], [3.35, 0.73, 15.19], [-1.12, 3.44, 15.93], [1.11, 1.3, 16.66], [1.12, 3.95, 17.43], [3.36, 1.83, 18.16], [-1.12, 4.47, 18.91], [1.12, 2.35, 19.66], [3.36, 0.24, 20.4], [-1.12, 2.87, 21.14], [1.12, 0.75, 21.88], [1.12, 3.41, 22.64], [3.36, 1.27, 23.4], [-1.12, 3.98, 24.08], [3.36, 4.04, 2.11], [7.84, 1.34, 2.86], [5.6, 3.47, 3.6], [5.6, 0.81, 4.36], [3.36, 2.93, 5.08], [7.84, 0.29, 5.83], [5.6, 2.4, 6.58], [3.36, 4.51, 7.33], [7.85, 1.87, 8.06], [5.6, 3.99, 8.8], [5.6, 1.32, 9.55], [3.36, 3.46, 10.32], [7.84, 0.76, 11.03], [5.5, 2.76, 11.71], [7.83, 2.42, 13.08], [5.62, 0.26, 13.47], [5.57, 2.87, 14.54], [7.84, 0.76, 15.14], [3.36, 3.43, 15.93], [5.6, 1.3, 16.67], [5.6, 3.95, 17.44], [7.84, 1.83, 18.15], [3.36, 4.46, 18.91], [5.6, 2.35, 19.66], [7.84, 0.24, 20.4], [3.36, 2.87, 21.14], [5.6, 0.75, 21.88], [5.6, 3.41, 22.64], [7.84, 1.27, 23.4], [3.36, 3.98, 24.08], [1.12, 8.79, 2.11], [5.6, 6.1, 2.86], [3.36, 8.23, 3.6], [3.36, 5.57, 4.36], [1.12, 7.69, 5.08], [5.6, 5.04, 5.84], [3.36, 7.16, 6.59], [1.12, 9.26, 7.33], [5.6, 6.63, 8.07], [3.36, 8.75, 8.81], [3.37, 6.09, 9.58], [1.12, 8.22, 10.34], [5.61, 5.51, 11.02], [3.36, 7.68, 11.73], [5.59, 7.11, 13.1], [3.37, 5.0, 13.41], [3.37, 7.64, 14.5], [5.6, 5.5, 15.19], [1.12, 8.19, 15.92], [3.37, 6.06, 16.67], [3.36, 8.71, 17.43], [5.6, 6.58, 18.16], [1.12, 9.22, 18.9], [3.36, 7.11, 19.66], [5.6, 5.0, 20.4], [1.12, 7.62, 21.14], [3.36, 5.5, 21.88], [3.36, 8.16, 22.64], [5.6, 6.02, 23.4], [1.12, 8.73, 24.08], [5.6, 8.79, 2.11], [10.08, 6.1, 2.86], [7.84, 8.23, 3.6], [7.84, 5.56, 4.36], [5.6, 7.68, 5.08], [10.09, 5.05, 5.83], [7.84, 7.16, 6.58], [5.6, 9.26, 7.33], [10.09, 6.64, 8.06], [7.84, 8.76, 8.81], [7.86, 6.12, 9.54], [5.6, 8.21, 10.35], [10.09, 5.53, 11.01], [7.85, 7.67, 11.74], [10.1, 7.1, 13.1], [7.9, 5.1, 13.69], [7.85, 7.67, 14.51], [10.11, 5.51, 15.21], [5.6, 8.19, 15.93], [7.85, 6.06, 16.7], [7.84, 8.71, 17.43], [10.09, 6.58, 18.16], [5.6, 9.22, 18.9], [7.84, 7.11, 19.66], [10.08, 5.0, 20.4], [5.6, 7.62, 21.14], [7.84, 5.5, 21.88], [7.84, 8.16, 22.64], [10.08, 6.02, 23.4], [5.6, 8.73, 24.08], [-1.98, 4.17, 12.05]], "top_of_the_easiest_route_A": [[-1.12, 2.42, 0.05], [1.12, 4.51, 0.35], [1.12, 1.89, 1.45], [1.12, 1.8, 24.79], [3.36, 2.42, 0.05], [5.6, 4.51, 0.35], [5.6, 1.89, 1.45], [5.6, 1.8, 24.79], [1.12, 7.17, 0.05], [3.36, 9.26, 0.35], [3.36, 6.64, 1.45], [3.36, 6.55, 24.79], [5.6, 7.17, 0.05], [7.84, 9.26, 0.35], [7.84, 6.64, 1.45], [7.84, 6.55, 24.79], [-1.12, 4.04, 2.11], [3.36, 1.35, 2.86], [1.12, 3.48, 3.59], [1.12, 0.81, 4.35], [-1.12, 2.94, 5.07], [3.36, 0.3, 5.83], [1.12, 2.41, 6.57], [-1.12, 4.51, 7.31], [3.36, 1.89, 8.06], [1.12, 4.01, 8.79], [1.12, 1.34, 9.56], [-1.12, 3.47, 10.22], [3.36, 0.78, 11.0], [1.17, 2.9, 11.71], [3.36, 2.33, 13.1], [1.08, 0.25, 13.44], [1.13, 2.86, 14.52], [3.36, 0.72, 15.19], [-1.12, 3.42, 15.95], [1.12, 1.29, 16.68], [1.12, 3.94, 17.44], [3.36, 1.82, 18.16], [-1.12, 4.46, 18.92], [1.12, 2.35, 19.66], [3.36, 0.24, 20.41], [-1.12, 2.87, 21.15], [1.12, 0.74, 21.88], [1.12, 3.4, 22.65], [3.36, 1.27, 23.41], [-1.12, 3.98, 24.08], [3.36, 4.04, 2.11], [7.84, 1.34, 2.85], [5.6, 3.48, 3.59], [5.6, 0.81, 4.35], [3.36, 2.94, 5.08], [7.84, 0.3, 5.82], [5.6, 2.41, 6.57], [3.36, 4.52, 7.32], [7.84, 1.86, 8.03], [5.61, 4.01, 8.79], [5.6, 1.34, 9.56], [3.36, 3.46, 10.32], [7.84, 0.74, 11.01], [5.55, 2.9, 11.71], [7.84, 2.31, 13.11], [5.64, 0.25, 13.44], [5.59, 2.86, 14.52], [7.84, 0.73, 15.21], [3.36, 3.42, 15.92], [5.6, 1.29, 16.68], [5.6, 3.94, 17.44], [7.84, 1.82, 18.17], [3.36, 4.46, 18.91], [5.6, 2.35, 19.66], [7.84, 0.24, 20.41], [3.36, 2.86, 21.14], [5.6, 0.74, 21.88], [5.6, 3.4, 22.65], [7.84, 1.27, 23.41], [3.36, 3.98, 24.08], [1.12, 8.79, 2.11], [5.6, 6.1, 2.86], [3.36, 8.23, 3.6], [3.36, 5.57, 4.36], [1.12, 7.69, 5.08], [5.6, 5.05, 5.83], [3.36, 7.16, 6.58], [1.12, 9.27, 7.32], [5.6, 6.64, 8.05], [3.36, 8.76, 8.81], [3.36, 6.1, 9.59], [1.12, 8.24, 10.34], [5.56, 5.54, 10.98], [3.36, 7.72, 11.74], [5.59, 7.11, 13.1], [3.36, 4.99, 13.39], [3.36, 7.64, 14.5], [5.59, 5.49, 15.2], [1.13, 8.18, 15.94], [3.36, 6.04, 16.68], [3.36, 8.7, 17.43], [5.6, 6.58, 18.17], [1.12, 9.21, 18.91], [3.36, 7.1, 19.67], [5.6, 4.99, 20.41], [1.12, 7.62, 21.14], [3.36, 5.5, 21.88], [3.36, 8.16, 22.65], [5.6, 6.02, 23.4], [1.12, 8.73, 24.08], [5.6, 8.79, 2.11], [10.08, 6.1, 2.85], [7.84, 8.23, 3.59], [7.84, 5.57, 4.35], [5.6, 7.69, 5.08], [10.08, 5.05, 5.83], [7.84, 7.16, 6.57], [5.6, 9.27, 7.32], [10.08, 6.64, 8.05], [7.84, 8.76, 8.8], [7.84, 6.12, 9.53], [5.6, 8.24, 10.34], [10.12, 5.55, 10.98], [7.84, 7.65, 11.73], [10.1, 7.11, 13.1], [7.84, 5.1, 13.8], [7.84, 7.66, 14.53], [10.1, 5.49, 15.2], [5.6, 8.18, 15.94], [7.84, 6.06, 16.73], [7.84, 8.7, 17.45], [10.09, 6.58, 18.17], [5.6, 9.21, 18.91], [7.84, 7.1, 19.68], [10.08, 4.99, 20.41], [5.6, 7.62, 21.14], [7.84, 5.5, 21.88], [7.84, 8.16, 22.65], [10.08, 6.02, 23.41], [5.6, 8.73, 24.08], [-1.12, 4.11, 12.12]]}, "run_times": ["search for forms and paths on the learned potential PET-MAD, 22 runs (128 to 137 atoms): 3 to 1,472 s each on 8 vCPUs (AMD EPYC, Intel Xeon).", "search for forms and paths on the learned potential PET-MAD (137 atoms): 3,426 s on 16 vCPUs (Intel Xeon).", "r²SCAN relaxations of forms, paths and saddles in the DFT code, 32 runs (136 to 137 atoms): 100 to 2,726 s each on 16 vCPUs (AMD EPYC, AMD EPYC 9755, Intel Xeon, Intel Xeon 6975P-C, Intel Xeon Platinum 8488C).", "r²SCAN single point, with a search for lower electronic states, in the DFT code, 17 runs (128 to 137 atoms): 40 to 78 s each on one H100.", "PBEsol stresses of the perfect crystal, for its lattice, in the DFT code (1 atoms): 4 s on 16 vCPUs (AMD EPYC).", "PBEsol single point, with a search for lower electronic states, in the DFT code, 10 runs (128 to 137 atoms): 16 to 36 s each on one H100.", "RPBE stresses of the perfect crystal, for its lattice, in the DFT code (1 atoms): 5 s on 16 vCPUs (AMD EPYC).", "RPBE single point, with a search for lower electronic states, in the DFT code, 10 runs (128 to 137 atoms): 16 to 34 s each on one H100.", "r²SCAN relaxations of forms, paths and saddles in the DFT code, 14 runs (128 to 129 atoms): 127 to 3,894 s each on 8 vCPUs (AMD EPYC, AMD EPYC 9755, Intel Xeon).", "r²SCAN single point, with a search for lower electronic states, in the DFT code (128 atoms): 533 s on 16 vCPUs (AMD EPYC).", "PBEsol single point, with a search for lower electronic states, in the DFT code (128 atoms): 125 s on 16 vCPUs (AMD EPYC).", "RPBE single point, with a search for lower electronic states, in the DFT code (128 atoms): 130 s on 16 vCPUs (AMD EPYC)."]}